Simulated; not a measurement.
{"formula": "Ca2Cu4In3", "space_group": "Cmce", "property": "Bader charges", "method": {"name": "r²SCAN, with Bader's analysis of the density", "program": "our DFT code", "known_error": "In our tests on over 100 crystals, our DFT code's and VASP's mean charges of an element differed by 0.01 e in the median, and by about 0.3 e at most, in perchlorates, where our DFT code's match a calculation with all the electrons."}, "notes": ["Sites are numbered by element in the order of the structure's list, and are given only where an element's atoms differ by 0.05 e or more.", "A Bader charge is not an oxidation state: in a salt it's usually smaller, and in an alloy it also counts how the atoms share the space.", "Our own script averages the atoms' charges, and gives any maximum of the density on a bond between two like atoms of a non-metal or metalloid to those atoms.", "Electrons between the atoms, as in an electride, count as an atom's unless the density has a maximum there."], "caution": "The crystal's structure or ground state is in some doubt; see the notes after the results.", "structure": {"cell": {"a": 5.972, "b": 16.802, "c": 7.055}, "sites": [["Ca", "8f", 0, 0.0986, 0.4039], ["Cu", "8e", 0.25, 0.42, 0.25], ["Cu", "8f", 0, 0.1575, -0.0071], ["In", "4a", 0, 0, 0], ["In", "8e", 0.25, 0.2568, 0.25]], "relaxed_in": "r²SCAN", "starting_structure": "a guess, made by putting other elements into a known structure and scaling its cell"}, "values": {"mean_charges_e": {"Ca": 1.35, "Cu": -0.53, "In": -0.19}, "charges_of_unlike_sites_e": {"In1": -0.39, "In2": -0.09}, "mean_basin_volumes_Å3": {"Ca": 14.4, "Cu": 18.6, "In": 24.5}}, "ground_state": {"method": "r²SCAN", "program": "our DFT code", "energy_above_hull_meV_per_atom": 115, "magnetic_order": "none"}, "notes_on_the_results": {"notes": ["The remaining notes are on the crystal's structure and ground state.", "The crystal's relaxation moved far from the starting structure."]}, "run_times": {"this_property": ["Our DFT code, r²SCAN single point with Bader charges (18 atoms, 240 k-points): 18 s on 16 vCPUs (AMD EPYC)."]}}